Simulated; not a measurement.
{"material": "P2₁/m TiS₃(001) on Fm-3m KI(100)", "family": "junctions of semiconductors and insulators", "design": {"substrate": "KI", "film": "TiS3", "fit": 1}, "method": "One abrupt interface between two stoichiometric slabs in vacuum, at 0 K, with the film strained to the substrate. Indices are on the axes of each space group's standard setting. Each crystal was relaxed beforehand in r²SCAN+rVV10 in VASP. The learned potential PET-MAD ranked its faces and endings, and with D3 chose the arrangement, and but for magnetic metals and some other magnets set the film's thinning and inner displacements and each slab's far face, which DFT holds as they are. r²SCAN+rVV10 in our DFT code (PAW, 480 eV, dipole correction) relaxed up to 6 Å on each side of the interface, and the same atoms of each slab alone, for up to three pairs of endings. The values are those of the pair with the highest work of separation less the cost of its two cuts, which is the potential's less what the bare slabs gain in DFT. Band edges are those of the unstrained bulk crystals in HSE06, plus any spin–orbit shift from r²SCAN in VASP, lined up by the atoms' potentials in each slab's middle, and followed to the interface along any field there.", "check_against_measurements": {"summary": "The valence offsets were compared with published measurements on 103 pairs, whatever face was measured, and the conduction offsets on 40, many of them derived from measured gaps. They were 0.91 and 0.93 eV off (root mean square). Half of the valence offsets were within 0.38 eV, but 19 missed by over 1 eV, and the worst by 3.9 eV. Sorted afterwards, those with a face that is said to be made neutral by a partly filled plane, or with a warning of a field, did no better than predicting no change, and those with a gap of over 6 eV were about 1.2 eV off. The work and the dipole are unchecked. About a fifth of the library was added after this comparison: most of its magnets, ordered alloys and semimetals, every crystal of over 24 atoms, and those with Pr, Nd or a noble gas.", "properties": {"valence offset": {"bar": "missed, with a mean error in a change of 0.92 eV, against a bar of 0.35 and 1.76 for predicting no change", "least_change_taken_as_resolved": "0.95 eV"}, "conduction offset": {"bar": "missed, with a mean error in a change of 0.70 eV, against a bar of 0.35 and 1.42 for predicting no change", "least_change_taken_as_resolved": "0.95 eV"}}}, "known_limit": "Our DFT code often warns that a k-mesh, which is shifted off Γ, lacks the crystal's symmetry. For 107 bulk crystals with that warning, the HSE06 gaps were within 0.1 eV of VASP's. Its effect on the slabs is untested.", "warnings": ["Nothing tests how far the two crystals would react in time, or whether this interface could be grown. Other faces, endings or oxygen contents can give very different values."], "substrate": {"formula": "KI", "space_group": "Fm-3m", "lattice_lengths_A": [7.013, 7.013, 7.013], "face": "(100)", "cells_in_the_ending": 1, "outer_planes_before_relaxing": "KI, KI at 3.5 Å", "on_the_relaxed_bare_face": "each element's outermost atom lies at a depth of 0.0 Å for I and 0.1 Å for K", "hse06_gap_eV": 4.71, "r2scan_rvv10_gap_without_spin_orbit_coupling_eV": 4.57, "spin_orbit_coupling_included": true, "bare_ionisation_energy_eV": 5.92, "bare_electron_affinity_eV": 1.21}, "film": {"formula": "TiS3", "space_group": "P2_1/m", "lattice_lengths_A": [4.988, 3.403, 8.81], "face": "(001)", "cells_in_the_ending": 1, "outer_planes_before_relaxing": "S₂, Ti at 1.5 Å, S at 2.4 Å", "on_the_relaxed_bare_face": "each element's outermost atom lies at a depth of 0.0 Å for S and 1.5 Å for Ti", "note": "The lattice lengths are the unstrained crystal's, and the bare levels the strained film's.", "hse06_gap_eV": 1.09, "r2scan_rvv10_gap_without_spin_orbit_coupling_eV": 0.49, "spin_orbit_coupling_included": false, "bare_ionisation_energy_eV": 5.76, "bare_electron_affinity_eV": 4.67}, "fit": "3 cells of TiS₃(001) on 2 of KI(100), with [100] along [011], in 49.2 Å² and 96 atoms; the film is strained by −0.6% and −2.9% in the plane and +1.4% along its normal", "values": {"valence_offset_eV": 0.26, "conduction_offset_eV": -3.37, "work_of_separation_J_per_m2": 0.23, "shortest_distance_across_A": 3.45, "interface_dipole_eV": 0.1, "alignment": "straddling (type I), with the lower conduction edge in TiS₃ and the higher valence edge in TiS₃"}, "standard_errors": {}, "definitions": {"valence_offset_eV": "The film's valence edge less the substrate's.", "conduction_offset_eV": "The film's conduction edge less the substrate's.", "work_of_separation_J_per_m2": "The energy to part the interface into two relaxed slabs, with the film still strained.", "shortest_distance_across_A": "The shortest distance between an atom of the substrate and one of the film.", "interface_dipole_eV": "How far joining raises the film's levels against the substrate's, from where a common vacuum level puts them."}, "search": ["the learned potential PET-MAD, with D3's dispersion, relaxed 32 placings, and has a work of separation of 0.30 J/m² for this one", "KI ends, before relaxing and in one cell of its face, in KI, KI at 3.5 Å", "TiS₃ ends, before relaxing and in one cell of its face, in S₂, Ti at 1.5 Å, S at 2.4 Å"], "other_endings": [], "bonding": "shortest distance across 3.45 Å (S–K, the film's atom first); contacts within 1.17 times their covalent radii and 0.7 Å of both atoms' shortest: S–K 2.0 per nm² at 3.45 Å", "structure": {"cell_A": [[4.959, 0.0, 0.0], [0.0, 9.918, 0.0], [0.0, 0.0, 57.6]], "symbols": "K I K I K I K I K I K I K I K I K I K I K I K I S S Ti S S Ti S S S S Ti S S Ti S S S S Ti S S Ti S S S S Ti S S Ti S S S S Ti S S Ti S S S S Ti S S Ti S S S S Ti S S Ti S S S S Ti S S Ti S S S S Ti S S Ti S S", "substrate_atoms": 24, "positions_from_the_learned_potential_A": [[2.48, 2.48, 6.62], [0.0, 0.0, 6.59], [0.01, 0.01, 10.1], [2.48, 2.48, 10.11], [2.48, 2.48, 13.61], [4.96, 0.0, 13.61], [0.0, 0.0, 17.11], [2.48, 2.48, 17.11], [2.46, 2.47, 20.63], [4.94, 0.01, 20.62], [4.93, 0.02, 24.29], [2.44, 2.52, 24.02], [2.48, 7.44, 6.62], [0.0, 4.96, 6.59], [0.01, 4.97, 10.1], [2.48, 7.44, 10.11], [2.48, 7.44, 13.61], [4.96, 4.96, 13.61], [0.0, 4.96, 17.11], [2.48, 7.44, 17.11], [2.46, 7.44, 20.63], [4.94, 4.96, 20.58], [4.94, 4.97, 24.16], [2.44, 7.44, 24.03], [3.11, 3.49, 51.01], [0.18, 3.47, 51.01], [4.13, 5.14, 49.48], [1.65, 5.13, 48.59], [4.13, 3.48, 47.7], [1.65, 3.48, 46.8], [0.62, 5.15, 45.29], [2.66, 5.12, 45.26], [4.25, 3.51, 42.17], [1.32, 3.47, 42.16], [0.3, 5.14, 40.64], [2.78, 5.14, 39.74], [0.3, 3.48, 38.84], [2.78, 3.48, 37.94], [1.75, 5.15, 36.43], [3.79, 5.12, 36.4], [0.42, 3.51, 33.31], [2.45, 3.47, 33.3], [1.43, 5.14, 31.78], [3.91, 5.14, 30.88], [1.43, 3.48, 29.99], [3.91, 3.48, 29.1], [2.88, 5.14, 27.58], [4.92, 5.13, 27.55], [3.11, 6.8, 51.01], [0.18, 6.78, 51.01], [4.13, 8.44, 49.48], [1.65, 8.44, 48.59], [4.13, 6.79, 47.7], [1.65, 6.79, 46.8], [0.62, 8.45, 45.29], [2.66, 8.43, 45.26], [4.25, 6.81, 42.17], [1.32, 6.77, 42.16], [0.3, 8.44, 40.64], [2.78, 8.44, 39.74], [0.3, 6.79, 38.84], [2.78, 6.79, 37.94], [1.75, 8.45, 36.43], [3.79, 8.43, 36.4], [0.42, 6.81, 33.31], [2.45, 6.77, 33.3], [1.43, 8.44, 31.78], [3.91, 8.44, 30.88], [1.43, 6.79, 29.99], [3.91, 6.8, 29.09], [2.85, 8.47, 27.65], [4.88, 8.44, 27.51], [3.11, 0.19, 51.01], [0.18, 0.17, 51.01], [4.13, 1.83, 49.48], [1.65, 1.83, 48.59], [4.13, 0.18, 47.7], [1.65, 0.18, 46.8], [0.62, 1.84, 45.29], [2.66, 1.82, 45.26], [4.25, 0.2, 42.17], [1.32, 0.16, 42.16], [0.3, 1.83, 40.64], [2.78, 1.83, 39.74], [0.3, 0.18, 38.84], [2.78, 0.18, 37.94], [1.75, 1.84, 36.43], [3.79, 1.82, 36.4], [0.42, 0.2, 33.31], [2.45, 0.16, 33.3], [1.43, 1.83, 31.78], [3.92, 1.84, 30.89], [1.43, 0.18, 29.99], [3.92, 0.18, 29.11], [2.83, 1.82, 27.68], [4.86, 1.83, 27.49]], "relaxed_positions_A": [[2.48, 2.48, 6.62], [0.0, 0.0, 6.59], [0.01, 0.01, 10.1], [2.48, 2.48, 10.11], [2.48, 2.48, 13.61], [4.96, 0.0, 13.61], [0.0, 0.0, 17.11], [2.48, 2.48, 17.11], [2.47, 2.48, 20.61], [4.95, 0.0, 20.65], [4.97, 0.02, 24.17], [2.49, 2.51, 24.1], [2.48, 7.44, 6.62], [0.0, 4.96, 6.59], [0.01, 4.97, 10.1], [2.48, 7.44, 10.11], [2.48, 7.44, 13.61], [4.96, 4.96, 13.61], [0.0, 4.96, 17.11], [2.48, 7.44, 17.11], [2.47, 7.45, 20.62], [4.95, 4.96, 20.61], [4.97, 4.98, 24.1], [2.49, 7.44, 24.12], [3.1, 3.49, 51.01], [0.17, 3.47, 51.01], [4.12, 5.14, 49.49], [1.64, 5.13, 48.59], [4.12, 3.48, 47.7], [1.64, 3.48, 46.81], [0.61, 5.15, 45.29], [2.64, 5.12, 45.26], [4.24, 3.51, 42.18], [1.31, 3.47, 42.16], [0.29, 5.14, 40.64], [2.77, 5.13, 39.74], [0.28, 3.48, 38.84], [2.77, 3.48, 37.94], [1.74, 5.15, 36.43], [3.77, 5.12, 36.4], [0.41, 3.51, 33.32], [2.44, 3.47, 33.3], [1.42, 5.14, 31.78], [3.9, 5.14, 30.88], [1.42, 3.48, 29.98], [3.9, 3.48, 29.09], [2.87, 5.14, 27.58], [4.91, 5.14, 27.54], [3.1, 6.8, 51.01], [0.17, 6.78, 51.01], [4.12, 8.44, 49.49], [1.64, 8.44, 48.59], [4.12, 6.79, 47.7], [1.64, 6.79, 46.81], [0.61, 8.45, 45.29], [2.64, 8.43, 45.26], [4.24, 6.81, 42.18], [1.31, 6.77, 42.16], [0.29, 8.44, 40.64], [2.77, 8.44, 39.74], [0.28, 6.79, 38.84], [2.77, 6.79, 37.94], [1.74, 8.45, 36.43], [3.77, 8.43, 36.4], [0.41, 6.81, 33.32], [2.44, 6.77, 33.3], [1.42, 8.44, 31.78], [3.9, 8.44, 30.89], [1.42, 6.79, 29.98], [3.9, 6.79, 29.09], [2.83, 8.45, 27.66], [4.86, 8.44, 27.48], [3.1, 0.18, 51.01], [0.17, 0.17, 51.01], [4.12, 1.83, 49.49], [1.64, 1.83, 48.59], [4.12, 0.18, 47.7], [1.64, 0.18, 46.81], [0.61, 1.84, 45.29], [2.64, 1.82, 45.26], [4.24, 0.2, 42.18], [1.31, 0.16, 42.16], [0.29, 1.83, 40.64], [2.77, 1.83, 39.74], [0.28, 0.18, 38.84], [2.77, 0.18, 37.94], [1.74, 1.84, 36.43], [3.77, 1.82, 36.4], [0.41, 0.2, 33.32], [2.44, 0.16, 33.3], [1.42, 1.83, 31.78], [3.91, 1.83, 30.89], [1.42, 0.18, 29.99], [3.9, 0.18, 29.1], [2.82, 1.82, 27.67], [4.85, 1.83, 27.48]], "largest_force_eV_per_A": 0.014}, "run_times": ["structure search with the learned potential PET-MAD and D3 (96 atoms): 102 s on 16 vCPUs (AMD EPYC).", "r²SCAN+rVV10 potentials and edges of a bulk crystal in our DFT code, 2 runs (2 to 8 atoms): 4 s each on 16 vCPUs (AMD EPYC).", "HSE06 band edges of a bulk crystal in our DFT code, 2 runs (2 to 8 atoms): 6 to 7 s each on 16 vCPUs (AMD EPYC).", "r²SCAN+rVV10 relaxation of a slab in our DFT code, 3 runs (24 to 96 atoms): 18 to 199 s each on 16 vCPUs (AMD EPYC).", "r²SCAN+rVV10 single point of a slab in our DFT code, 3 runs (24 to 96 atoms): 15 to 49 s each on 16 vCPUs (AMD EPYC, Intel Xeon)."]}